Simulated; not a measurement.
{"formula": "Sc5Sn2Bi", "space_group": "I4/mcm", "property": "a calculation that gave no result", "of": {"calculation": "magnetocrystalline anisotropy", "settings": {"functional": "r2SCAN", "self-consistent": false}}, "method": {"name": "magnetocrystalline anisotropy, for the crystal as relaxed in r²SCAN", "program": "dft"}, "notes": ["The remaining notes are on the crystal's structure and ground state.", "r²SCAN can give a metal moments that are too large, or that the real one lacks, and can choose the wrong order."], "structure": {"cell": {"a": 7.657, "c": 13.054}, "sites": [["Sc", "4c", 0, 0, 0], ["Sc", "16l", 0.1551, 0.6551, 0.1509], ["Sn", "8h", 0.3546, 0.8546, 0], ["Bi", "4a", 0, 0, 0.25]], "relaxed_in": "r²SCAN", "starting_structure": "a guess, made by putting other elements into a known structure and scaling its cell"}, "ground_state": {"method": "r²SCAN", "program": "dft", "energy_above_hull_meV_per_atom": 75, "magnetic_order": "ferromagnetic"}, "notes_on_the_results": {"notes": ["The anisotropy is not settled, since the spins' response to spin–orbit coupling could not be solved."]}, "run_times": {"this_calculation": ["r²SCAN single point with force-theorem magnetic anisotropy, stopped by an error (16 atoms, 5×5×5 k-mesh, spin-polarised): 58 s on 16 vCPUs (Intel Xeon)."]}}